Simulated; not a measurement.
{"series": "Core-level shifts of the host's atoms around a guest on a site of O in orthorhombic Si₂N₂O", "what_changes": "the guest and the charge, and with them at times the shape or the kind of site", "about": "These values are gathered from the members' own records, and the series may have further members that aren't given here. A pair of members is compared in the methods that have both. The methods disagree on it if two put it in opposite orders, each by more than any stated margin, and it's otherwise too close to tell if one is within that margin. Signs are counted likewise. A percentage is null where the mean size is within the margin. Agreement between methods doesn't show that they're right.", "quantities": [{"quantity": "the Si 2p shift of the defect's own Si, or else of the one whose bonds it changes most, or if our count of bonds finds none, of the one within 5.5 Å that has the largest initial-state shift, against its own site in the perfect crystal (or, if it's on none, the mean of the sites), in eV", "methods_and_checks": ["Each is a ΔSCF shift in VASP, with a whole core hole, on r²SCAN's structure in a cell of 160 sites, and is positive for a higher binding energy. A small v is a vacancy. This method missed its lab check: r²SCAN's shifts of hosts' atoms were a mean 56% off those measured for the same bonds at surfaces, at interfaces and in films, mostly too large at charged defects and too small at neutral ones, and its shifts of guests were 89% off. That of Si–H in silicon had the wrong sign, and no metal's line was checked. In our tests on a few gas molecules, the frozen core of this PAW file for Si made Si 2p shifts about 10% larger than all-electron ΔSCF's in PySCF with bonds to F or Cl, and about 20% with bonds to O."], "members": [{"member": "F_O(+1)", "note": "The Si is on or near a site of its own, 1.8 Å from the nearest part of the defect, and has 3 N at 1.68 to 1.69 Å and 1 F at 1.79 Å.", "r²SCAN": 1.47, "HSE06": 1.52, "PBEsol": 1.41}, {"member": "F_O(-1)", "note": "The Si is on or near a site of its own, 1.2 Å from the nearest part of the defect, and has 1 F at 1.77 Å, 3 N at 1.79 to 1.94 Å and 1 Si at 2.46 Å.", "r²SCAN": -1.21, "HSE06": -1.15, "PBEsol": -1.14}], "agreement": {"margin": 0.1, "all methods": {"on_each_member's_sign": {"agree": 2, "disagree": 0}, "on_each_pair's_order": {"agree": 1, "disagree": 0}}, "HSE06 against r²SCAN": {"on_each_member's_sign": {"agree": 2, "disagree": 0}, "on_each_pair's_order": {"agree": 1, "disagree": 0}, "mean_difference": 0.055, "mean_absolute_difference_as_percent_of_the_mean_size": 4.1, "mean_absolute_difference_in_changes_between_members_as_percent_of_their_mean_size": 0.4}, "PBEsol against r²SCAN": {"on_each_member's_sign": {"agree": 2, "disagree": 0}, "on_each_pair's_order": {"agree": 1, "disagree": 0}, "mean_difference": 0.005, "mean_absolute_difference_as_percent_of_the_mean_size": 4.9, "mean_absolute_difference_in_changes_between_members_as_percent_of_their_mean_size": 4.9}}}, {"quantity": "the N 1s shift of any N that is bonded to H, or else of the defect's own N, or else of the one whose bonds it changes most, or if our count of bonds finds none, of the one within 5.5 Å that has the largest initial-state shift, against its own site in the perfect crystal (or, if it's on none, the mean of the sites), in eV", "methods_and_checks": ["Each is a ΔSCF shift in VASP, with a whole core hole, on r²SCAN's structure in a cell of 160 sites, and is positive for a higher binding energy. A small v is a vacancy. This method missed its lab check: r²SCAN's shifts of hosts' atoms were a mean 56% off those measured for the same bonds at surfaces, at interfaces and in films, mostly too large at charged defects and too small at neutral ones, and its shifts of guests were 89% off. That of Si–H in silicon had the wrong sign, and no metal's line was checked."], "members": [{"member": "F_O(+1)", "note": "The N is on or near a site of its own, 2.7 Å from the nearest part of the defect, and has 3 Si at 1.68 to 1.75 Å. It was chosen for its initial-state shift.", "r²SCAN": 1.03, "HSE06": 1.03, "PBEsol": 0.99}, {"member": "F_O(-1)", "note": "The N is on or near a site of its own, 2.6 Å from the nearest part of the defect, and has 3 Si at 1.70 to 1.94 Å. It was chosen for its initial-state shift.", "r²SCAN": -1.39, "HSE06": -1.39, "PBEsol": -1.34}], "agreement": {"margin": 0.1, "all methods": {"on_each_member's_sign": {"agree": 2, "disagree": 0}, "on_each_pair's_order": {"agree": 1, "disagree": 0}}, "HSE06 against r²SCAN": {"on_each_member's_sign": {"agree": 2, "disagree": 0}, "on_each_pair's_order": {"agree": 1, "disagree": 0}, "mean_difference": 0.0, "mean_absolute_difference_as_percent_of_the_mean_size": 0.0, "mean_absolute_difference_in_changes_between_members_as_percent_of_their_mean_size": 0.0}, "PBEsol against r²SCAN": {"on_each_member's_sign": {"agree": 2, "disagree": 0}, "on_each_pair's_order": {"agree": 1, "disagree": 0}, "mean_difference": 0.005, "mean_absolute_difference_as_percent_of_the_mean_size": 3.7, "mean_absolute_difference_in_changes_between_members_as_percent_of_their_mean_size": 3.7}}}]}